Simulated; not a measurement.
{"series": "Adsorption of the compounds MCl4 on bare MgO(100)", "what_changes": "the central atom M", "about": "These values are gathered from the members' own records, and the series may have further members that aren't given here. A pair of members is compared in the methods that have both. The methods disagree on it if two put it in opposite orders, each by more than any stated margin, and it's otherwise too close to tell if one is within that margin. Signs are counted likewise. A percentage is null where the mean size is within the margin. Agreement between methods doesn't show that they're right.", "quantities": [{"quantity": "adsorption energy, in eV", "methods_and_checks": ["Plane-wave PAW DFT, with one adsorbate in a periodic slab's cell. A learned potential proposed the poses, r²SCAN+rVV10 relaxed the best, and the other functionals took its lowest structure, which they relaxed again on metals and left as it was elsewhere, so another form may be lower in them. Each value is for the lowest structure found in which the adsorbate stays whole, counted from the clean slab and the free adsorbate, and is negative for binding. A member that reacted in every start, or in effect in its lowest structure, is missing. Reactions weren't searched for and no barrier was calculated, so a member with no remark on a lower product may be only metastable too. Members can also differ in their cell, as each one's coverage shows, and unlike surfaces in their slab's thickness and in how fully they're ended."], "members": [{"member": "SiCl4", "note": "0.7 per nm²; Si bonded to the surface's O at 1.65 Å, with 1 Mg–O bond of the slab opened; its class is unchecked against measurements", "r²SCAN+rVV10": -1.56, "rev-vdW-DF2": -1.27, "RPBE-D3": -1.39, "HSE06-D3": -2.01, "ωB97M-V": -1.61}, {"member": "TiCl4", "note": "0.7 per nm²; Ti bonded to the surface's O at 1.77 Å, with 1 Mg–O bond of the slab opened; its class is unchecked against measurements", "r²SCAN+rVV10": -2.31, "rev-vdW-DF2": -1.89, "RPBE-D3": -2.06, "HSE06-D3": -2.85, "ωB97M-V": -2.41}, {"member": "ZrCl4", "note": "0.7 per nm²; Zr bonded to the surface's O at 1.92 Å, with 1 Mg–O bond of the slab opened; its class is unchecked against measurements", "r²SCAN+rVV10": -2.42, "rev-vdW-DF2": -2.01, "RPBE-D3": -2.18, "HSE06-D3": -2.95, "ωB97M-V": -2.56}, {"member": "HfCl4", "note": "0.7 per nm²; Hf bonded to the surface's O at 1.92 Å, with 1 Mg–O bond of the slab opened; its class is unchecked against measurements", "r²SCAN+rVV10": -2.46, "rev-vdW-DF2": -2.03, "RPBE-D3": -2.16, "HSE06-D3": -2.95, "ωB97M-V": -2.57}], "agreement": {"margin": 0.05, "all methods": {"on_each_member's_sign": {"agree": 4, "disagree": 0}, "on_each_pair's_order": {"agree": 5, "disagree": 0, "too_close_to_tell": 1}}, "rev-vdW-DF2 against r²SCAN+rVV10": {"on_each_member's_sign": {"agree": 4, "disagree": 0}, "on_each_pair's_order": {"agree": 5, "disagree": 0, "too_close_to_tell": 1}, "mean_difference": 0.388, "mean_absolute_difference_as_percent_of_the_mean_size": 17.7, "mean_absolute_difference_in_changes_between_members_as_percent_of_their_mean_size": 15.3}, "RPBE-D3 against r²SCAN+rVV10": {"on_each_member's_sign": {"agree": 4, "disagree": 0}, "on_each_pair's_order": {"agree": 5, "disagree": 0, "too_close_to_tell": 1}, "mean_difference": 0.24, "mean_absolute_difference_as_percent_of_the_mean_size": 11.0, "mean_absolute_difference_in_changes_between_members_as_percent_of_their_mean_size": 14.2}, "HSE06-D3 against r²SCAN+rVV10": {"on_each_member's_sign": {"agree": 4, "disagree": 0}, "on_each_pair's_order": {"agree": 5, "disagree": 0, "too_close_to_tell": 1}, "mean_difference": -0.503, "mean_absolute_difference_as_percent_of_the_mean_size": 23.0, "mean_absolute_difference_in_changes_between_members_as_percent_of_their_mean_size": 11.0}, "ωB97M-V against r²SCAN+rVV10": {"on_each_member's_sign": {"agree": 4, "disagree": 0}, "on_each_pair's_order": {"agree": 5, "disagree": 0, "too_close_to_tell": 1}, "mean_difference": -0.1, "mean_absolute_difference_as_percent_of_the_mean_size": 4.6, "mean_absolute_difference_in_changes_between_members_as_percent_of_their_mean_size": 10.0}}}]}